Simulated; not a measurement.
{"series": "The wires of Pt (fcc) along [111]", "what_changes": "the diameter, and with it the cross-section's shape and any surplus element", "about": "These values are gathered from the members' own records, and the series may have further members that aren't given here. A pair of members is compared in the methods that have both. The methods disagree on it if two put it in opposite orders, each by more than any stated margin, and it's otherwise too close to tell if one is within that margin. Signs are counted likewise. A percentage is null where the mean size is within the margin. Agreement between methods doesn't show that they're right.", "quantities": [{"quantity": "the ballistic conductance per area along [111], in 1/(fΩ m²)", "methods_and_checks": [{"for": ["0.44 nm, of Pt7", "0.58 nm, of Pt12", "0.73 nm, of Pt19", "1.25 nm, of Pt55"], "about": "Plane-wave DFT in VASP, for perfect, free-standing cuts through the crystal, relaxed in PBEsol in their shortest repeat, and scaled to each other method's lattice. Sizes are nominal. The ballistic conductance counts the open channels at 300 K, and isn't a resistivity. It hasn't been checked against measurements."}, {"for": ["0.93 nm, of Pt31"], "about": "Plane-wave DFT in VASP, for perfect, free-standing cuts through the crystal, relaxed in PBEsol in their shortest repeat, and scaled to each other method's lattice. PBEsol+SOC has spin–orbit coupling. Sizes are nominal. The ballistic conductance counts the open channels at 300 K, and isn't a resistivity. It hasn't been checked against measurements."}], "members": [{"member": "0.44 nm, of Pt7", "note": "In r²SCAN the conductance changes by over half within 0.1 eV of the chemical potential, so a small error in the levels would move it much.", "PBEsol": 1.1, "r²SCAN": 0.858, "RPBE": 1.09}, {"member": "0.58 nm, of Pt12", "note": "Its moments gain only 14 meV, on few k-points, and weren't checked on denser ones, which removed some such gains in other wires.", "PBEsol": 1.36, "r²SCAN": 0.845, "RPBE": 1.36}, {"member": "0.73 nm, of Pt19", "PBEsol": 1.21, "r²SCAN": 0.826, "RPBE": 1.03}, {"member": "0.93 nm, of Pt31", "note": "In PBEsol and RPBE the conductance changes by over half within 0.1 eV of the chemical potential, so a small error in the levels would move it much.", "PBEsol": 1.05, "r²SCAN": 1.02, "RPBE": 0.979, "PBEsol+SOC": 0.687}, {"member": "1.25 nm, of Pt55", "PBEsol": 0.552, "r²SCAN": 0.547, "RPBE": 0.578}], "agreement": {"margin": 0.06, "all methods": {"on_each_member's_sign": {"agree": 5, "disagree": 0}, "on_each_pair's_order": {"agree": 4, "disagree": 3, "too_close_to_tell": 3}}, "r²SCAN against PBEsol": {"on_each_member's_sign": {"agree": 5, "disagree": 0}, "on_each_pair's_order": {"agree": 4, "disagree": 2, "too_close_to_tell": 4}, "mean_difference": -0.235, "mean_absolute_difference_as_percent_of_the_mean_size": 22.3, "mean_absolute_difference_in_changes_between_members_as_percent_of_their_mean_size": 77.4}, "RPBE against PBEsol": {"on_each_member's_sign": {"agree": 5, "disagree": 0}, "on_each_pair's_order": {"agree": 7, "disagree": 0, "too_close_to_tell": 3}, "mean_difference": -0.047, "mean_absolute_difference_as_percent_of_the_mean_size": 5.4, "mean_absolute_difference_in_changes_between_members_as_percent_of_their_mean_size": 27.2}}}, {"quantity": "the excess energy over the bulk and any surplus element, for the nominal surface, in J/m²", "methods_and_checks": [{"for": ["0.44 nm, of Pt7", "0.58 nm, of Pt12", "0.73 nm, of Pt19", "1.25 nm, of Pt55"], "about": "Plane-wave DFT in VASP, for perfect, free-standing cuts through the crystal, relaxed in PBEsol in their shortest repeat, and scaled to each other method's lattice. Sizes are nominal. The ballistic conductance counts the open channels at 300 K, and isn't a resistivity. It hasn't been checked against measurements."}, {"for": ["0.93 nm, of Pt31"], "about": "Plane-wave DFT in VASP, for perfect, free-standing cuts through the crystal, relaxed in PBEsol in their shortest repeat, and scaled to each other method's lattice. PBEsol+SOC has spin–orbit coupling. Sizes are nominal. The ballistic conductance counts the open channels at 300 K, and isn't a resistivity. It hasn't been checked against measurements."}], "members": [{"member": "0.44 nm, of Pt7", "note": "In r²SCAN the conductance changes by over half within 0.1 eV of the chemical potential, so a small error in the levels would move it much.", "PBEsol": 2.65, "r²SCAN": 2.34, "RPBE": 1.86}, {"member": "0.58 nm, of Pt12", "note": "Its moments gain only 14 meV, on few k-points, and weren't checked on denser ones, which removed some such gains in other wires.", "PBEsol": 2.56, "r²SCAN": 2.29, "RPBE": 1.8}, {"member": "0.73 nm, of Pt19", "PBEsol": 2.37, "r²SCAN": 2.12, "RPBE": 1.63}, {"member": "0.93 nm, of Pt31", "note": "In PBEsol and RPBE the conductance changes by over half within 0.1 eV of the chemical potential, so a small error in the levels would move it much.", "PBEsol": 2.43, "r²SCAN": 2.21, "RPBE": 1.71}, {"member": "1.25 nm, of Pt55", "PBEsol": 2.31, "r²SCAN": 2.08, "RPBE": 1.6}], "agreement": {"margin": 0.03, "all methods": {"on_each_member's_sign": {"agree": 5, "disagree": 0}, "on_each_pair's_order": {"agree": 9, "disagree": 0, "too_close_to_tell": 1}}, "r²SCAN against PBEsol": {"on_each_member's_sign": {"agree": 5, "disagree": 0}, "on_each_pair's_order": {"agree": 10, "disagree": 0}, "mean_difference": -0.256, "mean_absolute_difference_as_percent_of_the_mean_size": 10.4, "mean_absolute_difference_in_changes_between_members_as_percent_of_their_mean_size": 25.3}, "RPBE against PBEsol": {"on_each_member's_sign": {"agree": 5, "disagree": 0}, "on_each_pair's_order": {"agree": 9, "disagree": 0, "too_close_to_tell": 1}, "mean_difference": -0.744, "mean_absolute_difference_as_percent_of_the_mean_size": 30.2, "mean_absolute_difference_in_changes_between_members_as_percent_of_their_mean_size": 23.0}}}]}